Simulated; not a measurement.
{"formula": "Ba2Ca2Sb2F", "space_group": "I4/mmm", "property": "Bader charges", "method": {"name": "r²SCAN+rVV10, with Bader's analysis of the density", "program": "our DFT code", "known_error": "In our tests on over 100 crystals, our DFT code's and VASP's mean charges of an element differed by 0.01 e in the median, and by about 0.3 e at most, in perchlorates, where our DFT code's match a calculation with all the electrons."}, "notes": ["A Bader charge is not an oxidation state: in a salt it's usually smaller, and in an alloy it also counts how the atoms share the space.", "Our own script averages the atoms' charges, and gives any maximum of the density on a bond between two like atoms of a non-metal or metalloid to those atoms.", "Electrons between the atoms, as in an electride, count as an atom's unless the density has a maximum there.", "The values leave out spin–orbit coupling.", "The remaining notes are on the crystal's structure and ground state.", "r²SCAN+rVV10 can give a metal moments that are too large, or that the real one lacks, and can choose the wrong order."], "structure": {"cell": {"a": 4.865, "c": 18.109}, "sites": [["Ba", "4e", 0, 0, 0.1794], ["Ca", "4c", 0, 0.5, 0], ["Sb", "4e", 0, 0, 0.3803], ["F", "2a", 0, 0, 0]], "relaxed_in": "r²SCAN+rVV10", "starting_structure": "a guess, made by putting other elements into another crystal's structure, and relaxing or resizing it with learned potentials"}, "values": {"mean_charges_e": {"Ba": 1.1, "Ca": 1.41, "Sb": -2.06, "F": -0.91}, "mean_basin_volumes_Å3": {"Ba": 33.0, "Ca": 14.3, "Sb": 52.3, "F": 15.1}}, "ground_state": {"method": "r²SCAN+rVV10", "program": "our DFT code", "energy_above_hull_meV_per_atom": 21, "magnetic_order": "ferromagnetic", "kind_of_order_is_decided_in_this_method": false}, "run_times": {"this_property": ["Our DFT code, r²SCAN+rVV10 single point with Bader charges (7 atoms, 392 k-points, spin-polarised): 26 s on 16 vCPUs (AMD EPYC)."]}}